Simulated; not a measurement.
{"formula": "CaPt4Sb2", "space_group": "P4_2/mnm", "property": "Bader charges", "method": {"name": "r²SCAN, with Bader's analysis of the density", "program": "our DFT code", "known_error": "In our tests on over 100 crystals, our DFT code's and VASP's mean charges of an element differed by 0.01 e in the median, and by about 0.3 e at most, in perchlorates, where our DFT code's match a calculation with all the electrons."}, "notes": ["A Bader charge is not an oxidation state: in a salt it's usually smaller, and in an alloy it also counts how the atoms share the space.", "Our own script averages the atoms' charges, and gives any maximum of the density on a bond between two like atoms of a non-metal or metalloid to those atoms.", "Electrons between the atoms, as in an electride, count as an atom's unless the density has a maximum there.", "The values leave out spin–orbit coupling."], "values": {"mean_charges_e": {"Ca": 1.45, "Pt": -0.61, "Sb": 0.49}, "mean_basin_volumes_Å3": {"Ca": 13.9, "Pt": 20.9, "Sb": 20.0}}, "structure": {"cell": {"a": 8.133, "c": 4.155}, "sites": [["Ca", "2a", 0, 0, 0], ["Pt", "8i", 0.1635, 0.5822, 0], ["Sb", "4f", 0.2787, 0.2787, 0]], "relaxed_in": "r²SCAN", "starting_structure": "a guess, made by putting other elements into a known structure and scaling its cell"}, "ground_state": {"method": "r²SCAN", "program": "our DFT code", "energy_above_hull_meV_per_atom": 130, "magnetic_order": "none"}, "run_times": {"this_property": ["Our DFT code, r²SCAN single point with Bader charges (14 atoms, 350 k-points): 81 s on 4 vCPUs (Intel Xeon)."]}}